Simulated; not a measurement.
{"formula": "Rh2SnSi", "space_group": "P2_1/c", "property": "plasma frequency and Fermi velocity", "method": {"name": "r²SCAN", "program": "The DFT code and BoltzTraP2 26.3.1", "known_error": "In our tests on 28 metals, its plasma frequencies missed the measured ones by 13% in the median and were mostly too high, most of all in the magnets Fe and FeSn, at 1.7 and 2.6 times the measured."}, "notes": ["BoltzTraP2 interpolated the bands from 600 irreducible k-points. The sums over the Fermi surface are at 300 K, without spin–orbit coupling. The plasma frequency is Drude's, unscreened. All electrons are taken to have one mean free path λ, which isn't calculated. Correlations that make electrons heavier are left out."], "values": {"plasma_frequency_eV": 3.79, "rms_fermi_velocity_1e5_m_per_s": 4.72, "resistivity_times_mean_free_path_1e-16_ohm_m2": 17.5, "lowest_plasma_frequency_eV": 2.56, "highest_plasma_frequency_eV": 5.13, "resistivity_times_mean_free_path_along_best_axis_1e-16_ohm_m2": 10.5, "resistivity_times_mean_free_path_along_worst_axis_1e-16_ohm_m2": 30.8}, "structure": {"cell": {"a": 7.162, "b": 6.35, "c": 5.648, "beta": 90.12}, "sites": [["Rh", "4e", 0.0912, 0.2072, 0.0069], ["Rh", "4e", 0.3199, 0.7152, 0.4876], ["Sn", "4e", 0.3829, 0.102, 0.291], ["Si", "4e", 0.1131, 0.5533, 0.1925]], "relaxed_in": "r²SCAN", "starting_structure": "a guess, made by putting other elements into another crystal's structure, and relaxing or resizing it with learned potentials"}, "ground_state": {"method": "r²SCAN", "program": "dft", "energy_above_hull_meV_per_atom": 0, "magnetic_order": "none"}, "notes_on_the_results": {"notes": ["The plasma frequency is 5.13 eV at 2° from a, 3.19 along b and 2.56 at 2° from the normal to the ab plane, with a root mean square of 3.79. On their own k-mesh, these sums have 0.40 states per eV and atom at the Fermi level.", "The resistivity times λ is 10.5 × 10⁻¹⁶ Ω m² at 3° from a, 23.1 along b and 30.8 at 3° from the normal to the ab plane, with a harmonic mean of 17.5."]}, "run_times": {"this_property": ["r²SCAN single point with band energies, 5 runs (16 atoms, 180 k-points): from 19 s (bands at 91 k-points) to 53 s (bands at 320 k-points) on 16 vCPUs (Intel Xeon), summing to 3.1 min.", "BoltzTraP2, band interpolation and Boltzmann transport, 3 runs (16 atoms, 6 bands): from 4 s (91 irreducible k-points) to 4 s (600 irreducible k-points) on 4 vCPUs (Intel Xeon), summing to 12 s.", "Together these used 50 vCPU-minutes."]}}